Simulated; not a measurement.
{"material": "P-3m1 Cs₂PtC₂(10-10) on Pnma LaScO₃(100)", "family": "junctions of semiconductors and insulators", "design": {"substrate": "LaScO3", "film": "Cs2PtC2", "fit": 1}, "method": "One abrupt interface between two stoichiometric slabs in vacuum, at 0 K, with the film strained to the substrate. Indices are on the axes of each space group's standard setting. Each crystal was relaxed beforehand in r²SCAN+rVV10 in VASP. The learned potential PET-MAD ranked its faces and endings, and with D3 chose the arrangement, and but for magnetic metals and some other magnets set the film's thinning and inner displacements and each slab's far face, which DFT holds as they are. r²SCAN+rVV10 in our DFT code (PAW, 480 eV, dipole correction) relaxed up to 6 Å on each side of the interface, and the same atoms of each slab alone, for up to three pairs of endings. The values are those of the pair with the highest work of separation less the cost of its two cuts, which is the potential's less what the bare slabs gain in DFT. Band edges are those of the unstrained bulk crystals in HSE06, plus any spin–orbit shift from r²SCAN in VASP, lined up by the atoms' potentials in each slab's middle, and followed to the interface along any field there.", "check_against_measurements": {"summary": "The valence offsets were compared with published measurements on 103 pairs, whatever face was measured, and the conduction offsets on 40, many of them derived from measured gaps. They were 0.91 and 0.93 eV off (root mean square). Half of the valence offsets were within 0.38 eV, but 19 missed by over 1 eV, and the worst by 3.9 eV. Sorted afterwards, those with a face that is said to be made neutral by a partly filled plane, or with a warning of a field, did no better than predicting no change, and those with a gap of over 6 eV were about 1.2 eV off. The work and the dipole are unchecked. About a fifth of the library was added after this comparison: most of its magnets, ordered alloys and semimetals, every crystal of over 24 atoms, and those with Pr, Nd or a noble gas.", "properties": {"valence offset": {"bar": "missed, with a mean error in a change of 0.92 eV, against a bar of 0.35 and 1.76 for predicting no change", "least_change_taken_as_resolved": "0.95 eV"}, "conduction offset": {"bar": "missed, with a mean error in a change of 0.70 eV, against a bar of 0.35 and 1.42 for predicting no change", "least_change_taken_as_resolved": "0.95 eV"}}}, "warnings": ["Nothing tests how far the two crystals would react in time, or whether this interface could be grown. Other faces, endings or oxygen contents can give very different values."], "substrate": {"formula": "LaScO3", "space_group": "Pnma", "lattice_lengths_A": [5.786, 8.083, 5.672], "face": "(100)", "cells_in_the_ending": 1, "outer_planes_before_relaxing": "O₂, LaSc₂O at 1.1 Å, LaO at 1.4 Å, O₂ at 2.4 Å", "on_the_relaxed_bare_face": "each element's outermost atom lies at a depth of 0.0 Å for O, 0.7 Å for La and 0.9 Å for Sc", "hse06_gap_eV": 5.84, "r2scan_rvv10_gap_without_spin_orbit_coupling_eV": 4.51, "spin_orbit_coupling_included": true, "bare_ionisation_energy_eV": 6.97, "bare_electron_affinity_eV": 1.13}, "film": {"formula": "Cs2PtC2", "space_group": "P-3m1", "lattice_lengths_A": [5.638, 5.638, 5.199], "face": "(10-10)", "cells_in_the_ending": 1, "outer_planes_before_relaxing": "Cs, PtC₂ at 1.6 Å", "on_the_relaxed_bare_face": "each element's outermost atom lies at a depth of 0.0 Å for Cs, 1.5 Å for C and 1.5 Å for Pt", "note": "The lattice lengths are the unstrained crystal's, and the bare levels the strained film's.", "hse06_gap_eV": 1.51, "r2scan_rvv10_gap_without_spin_orbit_coupling_eV": 1.31, "spin_orbit_coupling_included": true, "bare_ionisation_energy_eV": 1.94, "bare_electron_affinity_eV": 0.43}, "fit": "3 cells of Cs₂PtC₂(10-10) on 2 of LaScO₃(100), with [1-210] along [001], in 91.7 Å² and 215 atoms; the film is strained by +3.6% and +0.6% in the plane and −1.7% along its normal", "values": {"valence_offset_eV": 3.79, "conduction_offset_eV": -0.53, "work_of_separation_J_per_m2": 0.36, "shortest_distance_across_A": 2.86, "interface_dipole_eV": -1.23, "alignment": "straddling (type I), with the lower conduction edge in Cs₂PtC₂ and the higher valence edge in Cs₂PtC₂"}, "standard_errors": {}, "definitions": {"valence_offset_eV": "The film's valence edge less the substrate's.", "conduction_offset_eV": "The film's conduction edge less the substrate's.", "work_of_separation_J_per_m2": "The energy to part the interface into two relaxed slabs, with the film still strained.", "shortest_distance_across_A": "The shortest distance between an atom of the substrate and one of the film.", "interface_dipole_eV": "How far joining raises the film's levels against the substrate's, from where a common vacuum level puts them."}, "search": ["the learned potential PET-MAD, with D3's dispersion, relaxed 32 placings, and has a work of separation of 0.40 J/m² for this one", "LaScO₃ ends, before relaxing and in one cell of its face, in O₂, LaSc₂O at 1.1 Å, LaO at 1.4 Å, O₂ at 2.4 Å", "Cs₂PtC₂ ends, before relaxing and in one cell of its face, in Cs, PtC₂ at 1.6 Å"], "other_endings": [], "bonding": "shortest distance across 2.86 Å (Cs–O, the film's atom first); contacts within 1.17 times their covalent radii and 0.7 Å of both atoms' shortest: Cs–O 9.8 per nm² at 2.86–3.49 Å, Cs–La 1.1 per nm² at 3.64 Å, Pt–La 1.1 per nm² at 3.89 Å", "structure": {"cell_A": [[5.672, 0.0, 0.0], [0.0, 16.166, 0.0], [0.0, 0.0, 57.6]], "symbols": "O O La O Sc Sc O La O O O O La O Sc Sc O La O O O O La O Sc Sc O La O O O O La O Sc Sc O La O O O O La O Sc Sc O La O O O O La O Sc Sc O La O O O O La O Sc Sc O La O O O O La O Sc Sc O La O O O O La O Sc Sc O La O O O O La O Sc Sc O La O O O O La O Sc Sc O La O O O O La O Sc Sc O La O O O O La O Sc Sc O La O O O O La O Sc Sc O La O O Cs Pt C C Cs Cs Pt C C Cs Cs Pt C C Cs Cs Pt C C Cs Cs Pt C C Cs Cs Pt C C Cs Cs Pt C C Cs Cs Pt C C Cs Cs Pt C C Cs Cs Pt C C Cs Cs Pt C C Cs Cs Pt C C Cs Cs Pt C C Cs Cs Pt C C Cs Cs Pt C C Cs", "substrate_atoms": 140, "positions_from_the_learned_potential_A": [[3.72, 3.93, 6.82], [3.72, 0.12, 6.82], [2.95, 6.07, 7.54], [0.51, 2.02, 7.45], [5.5, 0.1, 7.76], [5.5, 3.95, 7.76], [5.27, 6.06, 7.83], [2.81, 2.03, 7.85], [1.64, 4.44, 8.85], [1.64, 7.68, 8.85], [4.56, 3.64, 9.47], [4.56, 0.4, 9.47], [0.1, 6.06, 10.3], [2.28, 2.02, 10.37], [2.81, 0.01, 10.56], [2.81, 4.03, 10.56], [3.38, 6.06, 10.69], [5.62, 2.02, 10.87], [1.16, 4.47, 11.76], [1.16, 7.66, 11.76], [3.99, 3.61, 12.29], [3.99, 0.43, 12.29], [2.77, 6.06, 13.22], [0.56, 2.02, 13.28], [0.0, 0.0, 13.47], [0.0, 4.04, 13.47], [5.11, 6.06, 13.66], [2.9, 2.02, 13.72], [1.68, 4.47, 14.65], [1.68, 7.66, 14.65], [4.52, 3.61, 15.18], [4.52, 0.43, 15.18], [0.06, 6.06, 16.11], [2.27, 2.02, 16.17], [2.84, 0.0, 16.36], [2.84, 4.04, 16.36], [3.4, 6.06, 16.55], [5.61, 2.02, 16.62], [1.16, 4.47, 17.54], [1.16, 7.66, 17.54], [3.99, 3.61, 18.07], [3.99, 0.43, 18.07], [2.77, 6.06, 19.0], [0.56, 2.02, 19.07], [0.0, 0.0, 19.26], [0.0, 4.04, 19.26], [5.11, 6.06, 19.44], [2.9, 2.02, 19.51], [1.68, 4.47, 20.44], [1.68, 7.66, 20.44], [4.49, 3.61, 20.96], [4.49, 0.43, 20.96], [0.04, 6.07, 21.82], [2.3, 2.02, 22.18], [2.85, 16.13, 22.14], [2.84, 4.08, 22.14], [3.39, 6.08, 22.37], [5.55, 2.02, 22.4], [1.12, 4.46, 23.28], [1.09, 7.67, 23.24], [4.02, 3.7, 23.87], [4.02, 0.34, 23.87], [2.86, 6.06, 24.84], [0.32, 2.02, 24.89], [0.13, 16.05, 24.96], [0.13, 4.15, 24.97], [5.15, 6.08, 25.36], [2.68, 2.03, 24.98], [1.89, 4.15, 25.96], [1.88, 7.93, 25.95], [3.72, 12.01, 6.82], [3.72, 8.2, 6.82], [2.95, 14.15, 7.54], [0.51, 10.11, 7.45], [5.5, 8.18, 7.76], [5.5, 12.03, 7.76], [5.27, 14.15, 7.83], [2.81, 10.11, 7.85], [1.64, 12.53, 8.85], [1.64, 15.76, 8.85], [4.56, 11.72, 9.47], [4.56, 8.48, 9.47], [0.1, 14.15, 10.3], [2.28, 10.1, 10.37], [2.81, 8.09, 10.56], [2.81, 12.12, 10.56], [3.38, 14.15, 10.69], [5.62, 10.1, 10.87], [1.16, 12.55, 11.76], [1.16, 15.74, 11.76], [3.99, 11.7, 12.29], [3.99, 8.51, 12.29], [2.77, 14.14, 13.22], [0.56, 10.1, 13.28], [0.0, 8.08, 13.47], [0.0, 12.12, 13.47], [5.11, 14.14, 13.66], [2.9, 10.1, 13.72], [1.68, 12.55, 14.65], [1.68, 15.74, 14.65], [4.52, 11.7, 15.18], [4.52, 8.51, 15.18], [0.06, 14.14, 16.11], [2.27, 10.1, 16.17], [2.84, 8.08, 16.36], [2.84, 12.12, 16.36], [3.4, 14.14, 16.55], [5.61, 10.1, 16.62], [1.16, 12.55, 17.54], [1.16, 15.74, 17.54], [3.99, 11.7, 18.07], [3.99, 8.51, 18.07], [2.77, 14.14, 19.0], [0.56, 10.1, 19.07], [0.0, 8.08, 19.26], [0.0, 12.12, 19.26], [5.11, 14.14, 19.44], [2.9, 10.1, 19.51], [1.68, 12.55, 20.44], [1.68, 15.74, 20.44], [4.51, 11.71, 20.98], [4.51, 8.49, 20.98], [0.04, 14.14, 21.82], [2.28, 10.1, 22.0], [2.84, 8.09, 22.16], [2.84, 12.12, 22.17], [3.38, 14.13, 22.37], [5.58, 10.1, 22.39], [1.08, 12.52, 23.23], [1.12, 15.74, 23.28], [3.97, 11.7, 23.93], [3.98, 8.49, 23.94], [2.85, 14.16, 24.85], [0.44, 10.1, 24.87], [0.13, 8.0, 24.93], [0.12, 12.2, 24.91], [5.15, 14.13, 25.34], [2.72, 10.1, 25.37], [1.88, 12.27, 25.93], [1.89, 16.06, 25.96], [1.01, 4.3, 50.78], [3.84, 0.72, 49.26], [3.84, 4.05, 49.24], [3.85, 2.77, 49.26], [1.01, 1.9, 47.63], [3.84, 4.38, 46.06], [0.98, 0.45, 44.47], [1.03, 3.78, 44.48], [0.93, 2.51, 44.47], [3.8, 1.9, 42.88], [1.01, 4.38, 41.26], [3.81, 0.45, 39.67], [3.87, 3.78, 39.68], [3.76, 2.51, 39.67], [0.96, 1.9, 38.08], [3.84, 4.38, 36.47], [0.98, 0.45, 34.87], [1.03, 3.78, 34.88], [0.93, 2.51, 34.87], [3.78, 1.87, 33.3], [0.92, 4.29, 31.69], [3.75, 0.3, 30.15], [3.75, 3.63, 30.14], [3.76, 2.35, 30.14], [0.97, 1.76, 28.47], [1.01, 9.69, 50.78], [3.84, 6.11, 49.26], [3.84, 9.44, 49.24], [3.85, 8.16, 49.26], [1.01, 7.28, 47.63], [3.84, 9.77, 46.06], [0.98, 5.84, 44.47], [1.03, 9.17, 44.48], [0.93, 7.9, 44.47], [3.8, 7.29, 42.88], [1.01, 9.77, 41.26], [3.81, 5.84, 39.67], [3.87, 9.17, 39.68], [3.76, 7.9, 39.67], [0.96, 7.29, 38.08], [3.84, 9.77, 36.47], [0.98, 5.84, 34.87], [1.03, 9.17, 34.88], [0.93, 7.9, 34.87], [3.77, 7.3, 33.23], [0.88, 9.69, 31.44], [3.74, 5.69, 30.13], [3.7, 9.02, 29.95], [3.72, 7.74, 30.03], [0.91, 6.61, 28.42], [1.01, 15.08, 50.78], [3.84, 11.5, 49.26], [3.84, 14.83, 49.24], [3.85, 13.55, 49.26], [1.01, 12.67, 47.63], [3.84, 15.16, 46.06], [0.98, 11.23, 44.47], [1.03, 14.56, 44.48], [0.93, 13.28, 44.47], [3.8, 12.68, 42.88], [1.01, 15.16, 41.26], [3.81, 11.23, 39.67], [3.87, 14.56, 39.68], [3.76, 13.28, 39.67], [0.96, 12.68, 38.08], [3.84, 15.16, 36.47], [0.98, 11.23, 34.87], [1.03, 14.56, 34.88], [0.93, 13.28, 34.87], [3.78, 12.56, 33.22], [0.91, 15.2, 31.72], [3.7, 11.08, 29.96], [3.73, 14.41, 30.13], [3.71, 13.13, 30.08], [0.87, 13.12, 28.52]], "relaxed_positions_A": [[3.72, 3.93, 6.82], [3.72, 0.12, 6.82], [2.95, 6.07, 7.54], [0.51, 2.02, 7.45], [5.5, 0.1, 7.76], [5.5, 3.95, 7.76], [5.27, 6.06, 7.83], [2.81, 2.03, 7.85], [1.64, 4.44, 8.85], [1.64, 7.68, 8.85], [4.56, 3.64, 9.47], [4.56, 0.4, 9.47], [0.1, 6.06, 10.3], [2.28, 2.02, 10.37], [2.81, 0.01, 10.56], [2.81, 4.03, 10.56], [3.38, 6.06, 10.69], [5.62, 2.02, 10.87], [1.16, 4.47, 11.76], [1.16, 7.66, 11.76], [3.99, 3.61, 12.29], [3.99, 0.43, 12.29], [2.77, 6.06, 13.22], [0.56, 2.02, 13.28], [0.0, 0.0, 13.47], [0.0, 4.04, 13.47], [5.11, 6.06, 13.66], [2.9, 2.02, 13.72], [1.68, 4.47, 14.65], [1.68, 7.66, 14.65], [4.52, 3.61, 15.18], [4.52, 0.43, 15.18], [0.06, 6.06, 16.11], [2.27, 2.02, 16.17], [2.84, 0.0, 16.36], [2.84, 4.04, 16.36], [3.4, 6.06, 16.55], [5.61, 2.02, 16.62], [1.16, 4.47, 17.54], [1.16, 7.66, 17.54], [3.99, 3.61, 18.07], [3.99, 0.43, 18.07], [2.77, 6.06, 19.0], [0.56, 2.02, 19.07], [0.0, 0.0, 19.26], [0.0, 4.04, 19.26], [5.11, 6.06, 19.44], [2.9, 2.02, 19.51], [1.68, 4.47, 20.44], [1.68, 7.66, 20.44], [4.5, 3.62, 20.96], [4.5, 0.42, 20.96], [0.05, 6.08, 21.84], [2.29, 2.02, 22.06], [2.84, 16.15, 22.16], [2.85, 4.06, 22.16], [3.37, 6.07, 22.38], [5.57, 2.02, 22.43], [1.09, 4.42, 23.25], [1.07, 7.71, 23.22], [4.0, 3.65, 23.9], [4.0, 0.39, 23.9], [2.88, 6.07, 24.87], [0.36, 2.02, 24.94], [0.14, 16.06, 24.96], [0.15, 4.14, 24.97], [5.18, 6.08, 25.27], [2.74, 2.02, 25.2], [1.89, 4.18, 25.94], [1.9, 7.93, 25.93], [3.72, 12.01, 6.82], [3.72, 8.2, 6.82], [2.95, 14.15, 7.54], [0.51, 10.11, 7.45], [5.5, 8.18, 7.76], [5.5, 12.03, 7.76], [5.27, 14.15, 7.83], [2.81, 10.11, 7.85], [1.64, 12.53, 8.85], [1.64, 15.76, 8.85], [4.56, 11.72, 9.47], [4.56, 8.48, 9.47], [0.1, 14.15, 10.3], [2.28, 10.1, 10.37], [2.81, 8.09, 10.56], [2.81, 12.12, 10.56], [3.38, 14.15, 10.69], [5.62, 10.1, 10.87], [1.16, 12.55, 11.76], [1.16, 15.74, 11.76], [3.99, 11.7, 12.29], [3.99, 8.51, 12.29], [2.77, 14.14, 13.22], [0.56, 10.1, 13.28], [0.0, 8.08, 13.47], [0.0, 12.12, 13.47], [5.11, 14.14, 13.66], [2.9, 10.1, 13.72], [1.68, 12.55, 14.65], [1.68, 15.74, 14.65], [4.52, 11.7, 15.18], [4.52, 8.51, 15.18], [0.06, 14.14, 16.11], [2.27, 10.1, 16.17], [2.84, 8.08, 16.36], [2.84, 12.12, 16.36], [3.4, 14.14, 16.55], [5.61, 10.1, 16.62], [1.16, 12.55, 17.54], [1.16, 15.74, 17.54], [3.99, 11.7, 18.07], [3.99, 8.51, 18.07], [2.77, 14.14, 19.0], [0.56, 10.1, 19.07], [0.0, 8.08, 19.26], [0.0, 12.12, 19.26], [5.11, 14.14, 19.44], [2.9, 10.1, 19.51], [1.68, 12.55, 20.44], [1.68, 15.74, 20.44], [4.51, 11.72, 20.98], [4.51, 8.49, 20.98], [0.04, 14.13, 21.84], [2.28, 10.1, 21.94], [2.85, 8.11, 22.2], [2.85, 12.09, 22.2], [3.37, 14.13, 22.37], [5.58, 10.1, 22.44], [1.06, 12.49, 23.22], [1.09, 15.79, 23.24], [3.98, 11.69, 23.95], [3.98, 8.51, 23.95], [2.88, 14.14, 24.86], [0.46, 10.1, 24.93], [0.14, 8.03, 24.94], [0.13, 12.17, 24.93], [5.18, 14.13, 25.27], [2.77, 10.11, 25.63], [1.89, 12.28, 25.9], [1.88, 16.02, 25.94], [0.99, 4.32, 50.36], [3.82, 0.74, 48.84], [3.82, 4.07, 48.82], [3.82, 2.79, 48.84], [0.99, 1.92, 47.2], [3.82, 4.4, 45.64], [0.95, 0.47, 44.05], [1.0, 3.8, 44.05], [0.9, 2.53, 44.05], [3.78, 1.92, 42.46], [0.98, 4.4, 40.84], [3.79, 0.47, 39.25], [3.84, 3.8, 39.25], [3.74, 2.53, 39.25], [0.94, 1.92, 37.66], [3.82, 4.4, 36.04], [0.95, 0.47, 34.45], [1.0, 3.8, 34.45], [0.9, 2.53, 34.45], [3.75, 1.91, 32.89], [0.91, 4.32, 31.36], [3.75, 0.23, 29.67], [3.75, 3.57, 29.69], [3.75, 2.3, 29.68], [0.91, 1.91, 28.34], [0.99, 9.71, 50.36], [3.82, 6.13, 48.84], [3.82, 9.46, 48.82], [3.82, 8.18, 48.84], [0.99, 7.3, 47.2], [3.82, 9.79, 45.64], [0.95, 5.86, 44.05], [1.0, 9.19, 44.05], [0.9, 7.92, 44.05], [3.78, 7.31, 42.46], [0.98, 9.79, 40.84], [3.79, 5.86, 39.25], [3.84, 9.19, 39.25], [3.74, 7.92, 39.25], [0.94, 7.31, 37.66], [3.82, 9.79, 36.04], [0.95, 5.86, 34.45], [1.0, 9.19, 34.45], [0.9, 7.92, 34.45], [3.75, 7.35, 32.79], [0.91, 9.77, 30.93], [3.75, 5.62, 29.66], [3.74, 8.96, 29.31], [3.75, 7.7, 29.49], [0.92, 6.56, 28.28], [0.99, 15.1, 50.36], [3.82, 11.52, 48.84], [3.82, 14.85, 48.82], [3.82, 13.57, 48.84], [0.99, 12.69, 47.2], [3.82, 15.17, 45.64], [0.95, 11.25, 44.05], [1.0, 14.58, 44.05], [0.9, 13.3, 44.05], [3.78, 12.7, 42.46], [0.98, 15.17, 40.84], [3.79, 11.25, 39.25], [3.84, 14.58, 39.25], [3.74, 13.3, 39.25], [0.94, 12.7, 37.66], [3.82, 15.17, 36.04], [0.95, 11.25, 34.45], [1.0, 14.58, 34.45], [0.9, 13.3, 34.45], [3.75, 12.58, 32.76], [0.91, 15.27, 31.4], [3.73, 11.03, 29.29], [3.73, 14.34, 29.63], [3.73, 13.07, 29.51], [0.89, 13.59, 28.23]], "largest_force_eV_per_A": 0.044}, "notes_on_the_results": {"warnings": ["In the slab of Cs₂PtC₂, the elements' potentials have shifted from the bulk's by amounts that differ by 0.28 eV, and their mean places its edges."]}, "run_times": ["structure search with the learned potential PET-MAD and D3 (215 atoms): 349 s on 16 vCPUs (AMD EPYC).", "r²SCAN+rVV10 potentials and edges of a bulk crystal in our DFT code, 2 runs (5 to 20 atoms): 6 to 11 s each on 16 vCPUs (AMD EPYC).", "HSE06 band edges of a bulk crystal in our DFT code (20 atoms): 10 s on 60 vCPUs (AMD EPYC).", "HSE06 band edges of a bulk crystal in our DFT code (5 atoms): 8 s on 16 vCPUs (AMD EPYC).", "r²SCAN+rVV10 relaxation of a slab in our DFT code, 4 runs (75 to 215 atoms): 209 to 4,012 s each on 16 vCPUs (AMD EPYC, Intel Xeon).", "r²SCAN+rVV10 single point of a slab in our DFT code, 3 runs (75 to 215 atoms): 38 to 364 s each on 16 vCPUs (AMD EPYC, Intel Xeon)."]}